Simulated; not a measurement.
{"formula": "FrMnAs", "space_group": "P4/nmm", "property": "Bader charges", "method": {"name": "r²SCAN+rVV10, with Bader's analysis of the density", "program": "our DFT code", "known_error": "In our tests on over 100 crystals, our DFT code's and VASP's mean charges of an element differed by 0.01 e in the median, and by about 0.3 e at most, in perchlorates, where our DFT code's match a calculation with all the electrons."}, "notes": ["A Bader charge is not an oxidation state: in a salt it's usually smaller, and in an alloy it also counts how the atoms share the space.", "Our own script averages the atoms' charges, and gives any maximum of the density on a bond between two like atoms of a non-metal or metalloid to those atoms.", "The values leave out spin–orbit coupling.", "The remaining notes are on the crystal's structure and ground state.", "Nearly all the compounds of Fr from which the hull is built are copies of like elements' compounds, so a missing competing phase is likelier than usual.", "Without a U, the gap in r²SCAN+rVV10 of a compound with moments on an open d shell can be several times too narrow.", "r²SCAN+rVV10 can choose the wrong magnetic order, or give one to a crystal that really has none."], "structure": {"origin_choice": 2, "cell": {"a": 4.384, "c": 9.297}, "sites": [["Fr", "2c", 0.25, 0.25, 0.3459], ["Mn", "2a", 0.75, 0.25, 0], ["As", "2c", 0.25, 0.25, 0.8506]], "relaxed_in": "r²SCAN+rVV10", "starting_structure": "a guess, made by putting other elements into another crystal's structure, with its cell estimated from like compounds, by learned potentials and a fit to DFT's volumes"}, "values": {"mean_charges_e": {"Fr": 0.67, "Mn": 0.81, "As": -1.48}, "mean_basin_volumes_Å3": {"Fr": 41.5, "Mn": 14.8, "As": 33.0}}, "ground_state": {"method": "r²SCAN+rVV10", "program": "our DFT code", "energy_above_hull_meV_per_atom": 0, "magnetic_order": "antiferromagnetic"}, "run_times": {"this_property": ["Our DFT code, r²SCAN+rVV10 single point with Bader charges (12 atoms, 100 k-points, spin-polarised): 76 s on 4 vCPUs (Intel Xeon)."]}}